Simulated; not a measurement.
{"material": "amorphous Al₃₇Mg₃₀Ta₂₁Si₁₂ oxide", "family": "silicate, aluminate and oxynitride glasses", "design": {"Al": 37, "Mg": 30, "Sr": 0, "La": 0, "Y": 0, "Sc": 0, "Ta": 21, "Ti": 0, "nitrogen": 0}, "nominal_atomic_percent": {"Al": 14.12, "Mg": 11.45, "Ta": 8.02, "Si": 4.58, "O": 61.83}, "method": "One small cell of this glass, which a learned potential quenched from the melt. r²SCAN in the DFT code relaxed the atoms without spin, in a cell whose volume the potential had set, and HSE06 was run on the result. A gap lies between a cell's highest filled and lowest empty levels at Γ, so tail and defect states count. The formation energy is from the elements' crystals and O₂ and N₂ molecules, with no correction. The quench is many orders of magnitude faster than any real melt's, and the glass has no hydrogen or pores, so a deposited film may be denser or lighter. This composition may crystallise or unmix when it is really melted.", "check_against_measurements": "None of these values has been checked against measurements.", "atoms_in_the_cell": {"Al": 12, "Mg": 9, "O": 50, "Si": 4, "Ta": 6}, "shows_crystalline_order": false, "formation_energy_ev_per_atom": -3.023, "r2scan_gap_ev": 4.35, "hse06_gap_ev": 5.518, "relaxation": {"converged": true, "steps": 8, "energy_change_ev": -0.175, "largest_force_left_ev_per_angstrom": 0.042}, "structure_from_the_learned_potential": {"cubic_cell_side_angstrom": 10.04, "positions_angstrom": {"Al": [[3.637, 6.598, 1.765], [8.669, 3.25, 5.502], [4.105, 9.613, 5.361], [8.389, 3.331, 1.087], [2.28, 8.709, 7.808], [7.613, 5.708, 3.08], [5.783, 1.835, 1.41], [2.049, 9.248, 2.797], [9.521, 6.185, 5.349], [4.799, 5.6, 4.571], [7.24, 0.224, 5.546], [0.033, 9.605, 0.092]], "Mg": [[6.332, 8.435, 3.132], [5.523, 8.948, 8.142], [1.01, 6.779, 0.044], [9.31, 7.955, 2.558], [4.398, 2.908, 6.621], [2.354, 6.992, 4.321], [3.007, 3.755, 1.433], [2.837, 0.887, 9.929], [9.002, 4.508, 8.07]], "O": [[9.175, 6.259, 3.649], [5.749, 2.717, 2.851], [9.057, 0.168, 5.393], [0.448, 9.982, 1.807], [9.469, 3.422, 9.772], [5.28, 3.93, 5.136], [2.181, 6.959, 8.259], [7.068, 2.39, 0.305], [4.81, 7.896, 1.653], [3.585, 5.778, 3.306], [3.869, 9.036, 7.043], [5.855, 0.145, 1.754], [6.728, 7.775, 9.14], [1.947, 2.55, 0.011], [6.812, 5.04, 9.146], [9.294, 6.079, 9.13], [7.821, 4.921, 1.47], [9.069, 7.708, 6.073], [3.982, 4.488, 8.031], [7.202, 1.975, 5.068], [0.076, 2.509, 4.775], [1.489, 4.953, 0.692], [4.264, 5.267, 0.665], [8.957, 2.254, 2.328], [1.221, 9.197, 6.531], [3.811, 6.171, 5.915], [9.488, 7.999, 0.529], [2.538, 3.597, 6.105], [8.514, 2.614, 7.268], [2.583, 3.179, 3.192], [3.659, 1.34, 5.438], [5.779, 2.586, 8.109], [8.176, 9.619, 3.17], [2.096, 7.554, 1.844], [8.811, 0.533, 9.37], [1.568, 9.545, 9.23], [3.204, 0.08, 1.703], [7.683, 4.072, 4.04], [1.47, 0.701, 3.837], [1.118, 4.354, 8.145], [4.49, 2.621, 0.498], [3.238, 8.742, 4.112], [0.593, 8.463, 4.061], [5.845, 9.45, 4.896], [6.212, 6.39, 3.959], [8.877, 4.838, 6.19], [6.881, 0.207, 7.315], [7.485, 7.277, 1.925], [4.466, 9.72, 9.596], [1.232, 6.018, 5.627]], "Si": [[10.038, 8.873, 5.584], [4.566, 9.399, 1.137], [6.376, 3.138, 4.222], [1.022, 3.796, 9.688]], "Ta": [[5.203, 4.115, 9.402], [2.097, 2.352, 4.688], [2.423, 5.434, 7.038], [9.556, 0.841, 3.347], [7.813, 6.682, 0.08], [7.548, 1.592, 8.473]]}}, "structure_relaxed_by_dft": {"cubic_cell_side_angstrom": 10.04, "positions_angstrom": {"Al": [[3.638, 6.553, 1.796], [8.677, 3.257, 5.479], [4.093, 9.61, 5.348], [8.386, 3.331, 1.082], [2.275, 8.726, 7.792], [7.639, 5.727, 3.084], [5.788, 1.797, 1.415], [2.072, 9.276, 2.808], [9.514, 6.205, 5.367], [4.825, 5.639, 4.612], [7.239, 0.242, 5.538], [0.025, 9.599, 0.082]], "Mg": [[6.339, 8.44, 3.112], [5.525, 8.912, 8.128], [0.968, 6.731, 0.016], [9.315, 7.955, 2.563], [4.394, 2.937, 6.625], [2.2, 7.001, 4.127], [2.967, 3.689, 1.415], [2.849, 0.881, 9.954], [9.045, 4.522, 8.06]], "O": [[9.216, 6.253, 3.661], [5.787, 2.679, 2.86], [9.05, 0.176, 5.382], [0.485, 9.994, 1.796], [9.454, 3.415, 9.75], [5.282, 3.938, 5.118], [2.167, 6.974, 8.257], [7.053, 2.402, 0.29], [4.808, 7.848, 1.616], [3.597, 5.799, 3.369], [3.875, 9.036, 7.033], [5.854, 0.099, 1.749], [6.768, 7.823, 9.153], [1.918, 2.529, 10.034], [6.7, 5.112, 9.197], [9.253, 6.089, 9.128], [7.82, 4.908, 1.488], [9.066, 7.724, 6.084], [3.94, 4.445, 8.084], [7.186, 2.002, 5.111], [0.074, 2.514, 4.739], [1.457, 4.924, 0.7], [4.232, 5.201, 0.714], [8.96, 2.24, 2.303], [1.223, 9.236, 6.517], [3.898, 6.152, 6.029], [9.494, 7.991, 0.534], [2.53, 3.66, 6.058], [8.524, 2.616, 7.28], [2.635, 3.151, 3.214], [3.646, 1.347, 5.455], [5.771, 2.594, 8.114], [8.191, 9.648, 3.135], [2.083, 7.505, 1.929], [8.816, 0.548, 9.358], [1.571, 9.546, 9.228], [3.224, 0.03, 1.678], [7.694, 4.088, 4.053], [1.505, 0.719, 3.822], [1.123, 4.388, 8.153], [4.47, 2.556, 0.52], [3.227, 8.718, 4.12], [0.562, 8.494, 4.051], [5.848, 9.457, 4.89], [6.241, 6.417, 3.98], [8.911, 4.83, 6.193], [6.886, 0.222, 7.321], [7.514, 7.274, 1.942], [4.488, 9.716, 9.577], [1.254, 6.101, 5.639]], "Si": [[10.037, 8.892, 5.579], [4.581, 9.355, 1.108], [6.388, 3.149, 4.223], [1.012, 3.788, 9.673]], "Ta": [[5.172, 4.076, 9.424], [2.1, 2.358, 4.699], [2.44, 5.474, 7.012], [9.581, 0.84, 3.311], [7.784, 6.68, 0.085], [7.552, 1.596, 8.456]]}}, "run_times": ["a learned potential's quench at 7 K/ps in LAMMPS, 4 melts to a run, 4 runs (398 to 399 atoms): 2,911 to 4,541 s each on 4 vCPUs (AMD EPYC, Intel Xeon).", "a learned potential's quench of 6 small cells in LAMMPS (81 atoms): 286 s on 4 vCPUs (AMD EPYC).", "r²SCAN relaxation, 6 runs (79 to 82 atoms): 32 to 141 s each on 16 vCPUs (AMD EPYC, Intel Xeon).", "r²SCAN single point, 6 runs (79 to 82 atoms): 5 to 8 s each on 16 vCPUs (AMD EPYC, Intel Xeon).", "HSE06 single point, 6 runs (79 to 82 atoms): 13 to 29 s each on 16 vCPUs (AMD EPYC, Intel Xeon)."]}